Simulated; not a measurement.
{"formula": "Ba2As3", "space_group": "P2_1/c", "property": "orbital make-up of the electronic states", "method": {"name": "r²SCAN+rVV10, with Löwdin's projections of the states", "program": "our DFT code", "known_error": "In our tests on 61 crystals, our DFT code and VASP agreed within 0.05 eV on a centre and 1 point on a share nine times in ten, but another choice of orbitals often changes a share by 10 to 60% of itself, and typically moves a centre by 0.1 eV, or by 0.3 for an early metal's d and 0.7 for a metal's p."}, "notes": ["Our DFT code projects the states on free atoms' orbitals, made orthogonal by Löwdin's method, and our own script averages over energy, so counts and shares are approximate.", "A shell's centre is the mean energy of the middle 80% of its filled states, over all its element's atoms, and its marks are the means around their 10% and 90% points. Its count includes its share of the bonds, so a formally empty shell has one too.", "Energies are from the valence-band top, and states are counted down to −17 eV. A shell may have gaps between its marks, so its centre is a mean and needn't be a level. Weight in a distant band can pull a mark far out, and the centre too.", "The shares of the highest filled and the lowest empty state are means over any states that are degenerate with them. Those within 0.3 eV can differ, since a flatter band nearby can outweigh that state.", "The rest of the states lies in shells that aren't named, such as most elements' outer s, or in no orbital, as between the atoms. Most metals' empty p shells aren't projected on, so their neighbours' counts and shares take in part of that weight.", "The empty d shell of Ba is projected on for the shares, and not for the counts.", "The d shell of Ba is wide enough to take in part of the neighbours' states, so its weight in the filled states can be too high.", "These states are calculated without spin–orbit coupling, which would split Ba 5p."], "caution": "The crystal's structure or ground state is in some doubt; see the notes after the results.", "structure": {"cell": {"a": 6.57, "b": 12.614, "c": 14.862, "beta": 90.57}, "sites": [["Ba", "4e", 0.043, 0.2302, 0.2325], ["Ba", "4e", 0.2461, 0.6244, 0.01], ["Ba", "4e", 0.2543, 0.124, 0.9862], ["Ba", "4e", 0.4563, 0.5222, 0.239], ["As", "4e", 0.0251, 0.5128, 0.8284], ["As", "4e", 0.1178, 0.5518, 0.6701], ["As", "4e", 0.2387, 0.113, 0.4157], ["As", "4e", 0.266, 0.6358, 0.4248], ["As", "4e", 0.3949, 0.7037, 0.6785], ["As", "4e", 0.481, 0.7369, 0.8392]], "relaxed_in": "r²SCAN+rVV10", "starting_structure": "a guess, made by putting other elements into another crystal's structure, and relaxing or resizing it with learned potentials"}, "values": {"filled_shells": {"Ba 5p": {"electrons_per_atom": 6.0, "centre_eV": -13.27, "lower_mark_eV": -13.8, "upper_mark_eV": -12.2}, "As 4s": {"electrons_per_atom": 1.8, "centre_eV": -10.01, "lower_mark_eV": -13.0, "upper_mark_eV": -6.6}, "As 4p": {"electrons_per_atom": 4.1, "centre_eV": -2.08, "lower_mark_eV": -6.1, "upper_mark_eV": -0.4}}, "shares_within_0.3_eV_of_the_valence_band_top_percent": {"As 4p": 75, "Ba 5d": 18, "As 4s": 2, "the rest": 4}, "shares_within_0.3_eV_of_the_conduction_band_bottom_percent": {"As 4p": 44, "Ba 5d": 39, "As 4s": 10, "the rest": 7}, "shares_of_the_highest_filled_state_percent": {"As 4p": 84, "Ba 5d": 9, "As 4s": 1, "the rest": 6}, "shares_of_the_lowest_empty_state_percent": {"As 4p": 43, "Ba 5d": 36, "As 4s": 12, "the rest": 9}}, "ground_state": {"method": "r²SCAN+rVV10", "program": "our DFT code", "energy_above_hull_meV_per_atom": 7, "magnetic_order": "none"}, "notes_on_the_results": {"notes": ["The highest energy at which Ba 5p holds most of the states is −12.85 eV, and the next band begins 0.45 eV above that.", "The remaining notes are on the crystal's structure and ground state.", "Learned potentials relaxed some other structures of this formula and put them higher, and DFT didn't calculate them, so one may still be lower.", "At its size, the gap in r²SCAN+rVV10 is typically 20 to 40% too narrow, by our tests, and can be under half the real one."]}, "run_times": {"this_property": ["Our DFT code, r²SCAN+rVV10 single point with density of states, 2 runs (40 atoms, 45 k-points, 180-point k-mesh for the density of states): 7.8 to 9.4 min each on 16 vCPUs (Intel Xeon).", "Of these, the runs added for the analysis of the shells (methods run: r²SCAN+rVV10) used 2.5 vCPU-hours.", "Of these, the runs added for the analysis of the band edges (methods run: r²SCAN+rVV10) used 2.1 vCPU-hours.", "A calculation may also rest on runs that weren't added for it."]}}